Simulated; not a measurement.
{"series": "Adsorption of the compounds MCl4 on bare C54-TiSi₂(001)", "what_changes": "the central atom M", "about": "These values are gathered from the members' own records, and the series may have further members that aren't given here. A pair of members is compared in the methods that have both. The methods disagree on it if two put it in opposite orders, each by more than any stated margin, and it's otherwise too close to tell if one is within that margin. Signs are counted likewise. A percentage is null where the mean size is within the margin. Agreement between methods doesn't show that they're right.", "quantities": [{"quantity": "adsorption energy, in eV", "methods_and_checks": ["Plane-wave PAW DFT, with one adsorbate in a periodic slab's cell. A learned potential proposed the poses, r²SCAN+rVV10 relaxed the best, and the other functionals took its lowest structure, which they relaxed again on metals and left as it was elsewhere, so another form may be lower in them. Each value is for the lowest structure found in which the adsorbate stays whole, counted from the clean slab and the free adsorbate, and is negative for binding. A member that reacted in every start, or in effect in its lowest structure, is missing. Reactions weren't searched for and no barrier was calculated, so a member with no remark on a lower product may be only metastable too. Members can also differ in their cell, as each one's coverage shows, and unlike surfaces in their slab's thickness and in how fully they're ended."], "members": [{"member": "SiCl4", "note": "0.6 per nm²; Cl bonded to the surface's Ti at 2.81 Å; counted from a metastable form of the clean slab; the search also met a lower product of a reaction, at -2.83 eV in r²SCAN+rVV10; its class is unchecked against measurements", "r²SCAN+rVV10": -0.73, "optB88-vdW": -0.8}, {"member": "ZrCl4", "note": "0.6 per nm²; Zr bonded to the surface's Si at 2.58 Å, with 2 Zr–Cl bonds much stretched; counted from a metastable form of the clean slab; its class is unchecked against measurements; its own record has a doubt", "r²SCAN+rVV10": -4.02, "rev-vdW-DF2": -3.83, "optB88-vdW": -3.84}, {"member": "SnCl4", "note": "0.6 per nm²; Cl bonded to the surface's Ti at 2.37 Å, with 3 Sn–Cl bonds much stretched; counted from a metastable form of the clean slab; the search also met a lower product of a reaction, at -6.63 eV in r²SCAN+rVV10; its class is unchecked against measurements; its own record has a doubt", "rev-vdW-DF2": -5.0}, {"member": "HfCl4", "note": "0.6 per nm²; Hf bonded to the surface's Si at 2.61 Å, with 1 Hf–Cl bond much stretched; counted from a metastable form of the clean slab; its class is unchecked against measurements; its own record has a doubt", "r²SCAN+rVV10": -3.5, "rev-vdW-DF2": -3.35, "optB88-vdW": -3.37}]}]}